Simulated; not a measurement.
{"material": "P2₁/c MoO₂(010) on R3m MoS₂(0001)", "family": "metals on semiconductors and insulators", "design": {"substrate": "MoS2 R3m", "film": "MoO2", "fit": 1}, "method": "One abrupt interface between two stoichiometric slabs in vacuum, at 0 K, with the film strained to the substrate. Each crystal was relaxed beforehand in r²SCAN+rVV10 in VASP. The learned potential PET-MAD ranked its faces and endings, and with D3 chose the arrangement, and but for a ferromagnet set the film's thinning and inner displacements and each slab's far face, which DFT holds as they are. r²SCAN+rVV10 in our DFT code (PAW, 480 eV, dipole correction) relaxed up to 6 Å on each side of the interface, and the same atoms of each slab alone, for up to three pairs of endings. The values are those of the pair with the highest work of separation less what its two cuts cost in the potential. Band edges are those of the unstrained bulk crystals in HSE06, plus any spin–orbit shift from r²SCAN in VASP, lined up by the atoms' potentials in each slab's middle, and followed to the interface along any field there.", "check_against_measurements": {"summary": "The barriers were compared with published measurements on 249 pairs, whatever face was measured and with a pair's two barriers related by its measured gap, and were 0.45 eV off for electrons and 0.53 for holes (root mean square), with the largest misses on wide gaps. Their differences between two substrates under one metal beat predicting none, though for electrons only narrowly without the gaps of over 5 eV, but those between two metals on one substrate didn't: they were 0.44 eV off against 0.38, though 70% of those measured at 0.2 eV or more had the right sign. The works were compared with those of 62 pairs, mostly from liquid drops on ceramics or glass and then raised by 28% (the median by which the solid metals' calculated surface energies exceed their liquids' measured surface tensions), and were 0.76 J/m² too high on average, most of all on nitrides, SiC and diamond, and their differences were worse than predicting none (1.04 against 0.54 J/m²). The dipole is unchecked. Where two metals' barriers were calculated to differ by 0.65 eV or more, the measured difference was typically a third of that, so a ranking of metals is the calculation's, and may not hold in real contacts. The 25 electron barriers that were calculated at 0.6 eV or less, with 1.5 eV or more for holes, were 0.5 eV too low on average. About a fifth of the library was added after this comparison: most of its magnets, ordered alloys and semimetals, every crystal of over 24 atoms, and those with Pr, Nd or a noble gas. Eleven electron barriers with those metals, seven of them Cr's, were then 0.77 eV off, or 0.43 without Cr on BN, which was 2.2 eV too low. Three more were stopped unfinished.", "properties": {"electron barrier": {"bar": "missed, with an error in a change of substrate of 0.63 eV, against a bar of 0.40 and 1.31 for predicting no change", "least_change_taken_as_resolved": "0.65 eV"}, "hole barrier": {"bar": "missed, with an error in a change of substrate of 0.80 eV, against a bar of 0.40 and 1.71 for predicting no change", "least_change_taken_as_resolved": "0.8 eV"}}, "failed": {"a barrier's change between two metals on one substrate": "an error of 0.44 eV, against a bar of 0.40 and 0.38 for predicting no change", "work of separation": "an error in a change of 1.04 J/m², against a bar of 0.45 and 0.54 for predicting no change"}}, "known_limit": "Against measurements of liquid metals on crystals with a gap, this method's works of separation did worse than predicting no change. They are those of ideal, clean faces, and can be many times the measured ones, above all on diamond, SiC and nitrides. Our DFT code often warns that a k-mesh, which is shifted off Γ, lacks the crystal's symmetry. For 107 bulk crystals with that warning, the HSE06 gaps were within 0.1 eV of VASP's. Its effect on the slabs is untested.", "warnings": ["Nothing tests whether the two crystals would react, or whether this interface could be grown. Other faces, endings or oxygen contents can give very different values."], "caution": "Some of these results are doubtful; see the notes after them.", "substrate": {"formula": "MoS2", "space_group": "R3m", "lattice_lengths_A": [3.178, 3.178, 18.608], "face": "(0001)", "cells_in_the_ending": 1, "outer_planes_before_relaxing": "S, Mo at 1.6 Å", "hse06_gap_eV": 1.41, "spin_orbit_coupling_included": true, "bare_ionisation_energy_eV": 5.74, "bare_electron_affinity_eV": 4.32}, "film": {"formula": "MoO2", "space_group": "P2_1/c", "lattice_lengths_A": [5.534, 4.865, 5.636], "face": "(010)", "cells_in_the_ending": 1, "outer_planes_before_relaxing": "O₂, Mo₂ at 1.1 Å, O₂ at 2.1 Å, O₂ at 2.5 Å", "bare_work_function_eV": 6.18}, "fit": "1 cell of MoO₂(010) on 3 of MoS₂(0001), with [101] along [10-10], in 26.2 Å² and 66 atoms; the film is strained by −0.3% and −2.4% in the plane and +1.7% along its normal", "values": {"electron_barrier_eV": 0.57, "hole_barrier_eV": 0.84, "work_of_separation_J_per_m2": 0.22, "shortest_distance_across_A": 3.03, "interface_dipole_eV": 1.28}, "standard_errors": {}, "definitions": {"electron_barrier_eV": "The substrate's conduction edge less the Fermi level.", "hole_barrier_eV": "The Fermi level less the substrate's valence edge.", "work_of_separation_J_per_m2": "The energy to part the interface into two relaxed slabs, with the film still strained.", "shortest_distance_across_A": "The shortest distance between an atom of the substrate and one of the film.", "interface_dipole_eV": "How far joining raises the film's levels against the substrate's, from where a common vacuum level puts them."}, "search": ["the learned potential PET-MAD, with D3's dispersion, relaxed 32 placings, and has a work of separation of 0.32 J/m² for this one", "MoS₂ ends, before relaxing and in one cell of its face, in S, Mo at 1.6 Å", "MoO₂ ends, before relaxing and in one cell of its face, in O₂, Mo₂ at 1.1 Å, O₂ at 2.1 Å, O₂ at 2.5 Å"], "other_endings": [], "bonding": "shortest distance across 3.03 Å (O–S, the film's atom first); contacts within 1.17 times their covalent radii and 0.7 Å of both atoms' shortest: none", "structure": {"cell_A": [[0.0, 5.504, 0.0], [-4.766, -2.752, 0.0], [0.0, 0.0, 50.4]], "symbols": "S Mo S S Mo S S Mo S S Mo S S Mo S S Mo S S Mo S S Mo S S Mo S S Mo S S Mo S S Mo S O O Mo Mo O O O O Mo Mo O O O O Mo Mo O O O O Mo Mo O O O O Mo Mo O O", "substrate_atoms": 36, "positions_from_the_learned_potential_A": [[-1.59, 0.93, 6.8], [-1.59, 2.76, 8.35], [-1.59, 0.93, 9.91], [-3.18, 0.0, 12.94], [-3.18, 1.83, 14.5], [-3.18, 0.0, 16.05], [-3.18, 1.83, 19.14], [-1.59, 0.92, 20.7], [-3.18, 1.83, 22.25], [-1.6, 0.9, 25.26], [-1.6, 2.73, 26.82], [-1.61, 0.9, 28.37], [-3.18, -1.83, 6.8], [-3.18, 0.01, 8.35], [-3.18, -1.82, 9.91], [-0.0, 0.0, 12.94], [-0.0, 1.83, 14.5], [-4.77, -2.75, 16.05], [-4.77, -0.92, 19.14], [-3.18, -1.83, 20.7], [-4.77, -0.92, 22.25], [-3.19, 3.65, 25.26], [-3.19, -0.02, 26.81], [-3.19, 3.65, 28.37], [-0.0, 3.68, 6.8], [-0.0, 0.01, 8.35], [-0.0, 3.68, 9.91], [-1.59, 2.75, 12.94], [-1.59, 4.59, 14.5], [-1.59, 2.75, 16.05], [-1.59, 4.59, 19.14], [-0.0, 3.67, 20.7], [-1.59, 4.59, 22.25], [-0.01, 3.66, 25.26], [-0.01, 5.49, 26.82], [-0.01, 3.66, 28.36], [-0.02, 1.93, 43.6], [-4.4, 1.98, 43.33], [-0.2, 3.25, 42.25], [-0.1, 0.68, 42.16], [-1.29, -0.74, 41.41], [-1.39, 1.94, 41.33], [-3.72, 0.57, 40.88], [-3.58, 3.41, 40.81], [-2.53, -0.61, 39.79], [-2.64, 1.84, 39.74], [-1.57, 3.33, 38.87], [-1.42, 0.65, 38.75], [-3.82, -0.73, 38.39], [-3.96, 1.95, 38.3], [-0.26, 3.22, 37.35], [-0.11, 0.76, 37.28], [-1.17, 4.77, 36.35], [-1.32, 1.95, 36.26], [-3.72, 0.57, 35.89], [-3.56, 3.4, 35.78], [-2.5, -0.62, 34.9], [-2.61, 1.84, 34.84], [-1.57, 3.32, 33.83], [-1.42, 0.66, 33.76], [-3.76, -0.72, 33.34], [-3.87, 1.97, 33.25], [-0.27, 3.29, 32.47], [-0.17, 0.75, 32.38], [-0.81, 4.75, 31.34], [-0.28, 2.06, 31.01]], "relaxed_positions_A": [[-1.59, 0.93, 6.8], [-1.59, 2.76, 8.35], [-1.59, 0.93, 9.91], [-3.18, 0.0, 12.94], [-3.18, 1.83, 14.5], [-3.18, 0.0, 16.05], [-3.18, 1.83, 19.14], [-1.59, 0.92, 20.7], [-3.18, 1.83, 22.25], [-1.6, 0.93, 25.34], [-1.6, 2.76, 26.89], [-1.6, 0.93, 28.45], [-3.18, -1.83, 6.8], [-3.18, 0.01, 8.35], [-3.18, -1.82, 9.91], [0.0, 0.0, 12.94], [0.0, 1.83, 14.5], [-4.77, -2.75, 16.05], [-4.77, -0.92, 19.14], [-3.18, -1.83, 20.7], [-4.77, -0.92, 22.25], [-3.18, 3.68, 25.34], [-3.18, 0.01, 26.9], [-3.18, 3.67, 28.45], [-0.0, 3.68, 6.8], [-0.0, 0.01, 8.35], [-0.0, 3.68, 9.91], [-1.59, 2.75, 12.94], [-1.59, 4.59, 14.5], [-1.59, 2.75, 16.05], [-1.59, 4.59, 19.14], [0.0, 3.67, 20.7], [-1.59, 4.59, 22.25], [-0.01, 3.68, 25.34], [-0.01, 5.52, 26.89], [-0.01, 3.69, 28.44], [-0.02, 1.91, 43.56], [-4.4, 1.96, 43.29], [-0.2, 3.23, 42.21], [-0.1, 0.66, 42.12], [-1.29, -0.76, 41.37], [-1.39, 1.92, 41.29], [-3.72, 0.55, 40.84], [-3.58, 3.39, 40.77], [-2.52, -0.63, 39.76], [-2.63, 1.82, 39.7], [-1.56, 3.31, 38.83], [-1.42, 0.63, 38.71], [-3.82, -0.75, 38.35], [-3.96, 1.93, 38.26], [-0.25, 3.19, 37.31], [-0.11, 0.74, 37.24], [-1.18, 4.75, 36.32], [-1.34, 1.92, 36.25], [-3.72, 0.55, 35.86], [-3.57, 3.38, 35.73], [-2.51, -0.62, 34.83], [-2.6, 1.81, 34.8], [-1.58, 3.29, 33.82], [-1.35, 0.65, 33.78], [-3.78, -0.71, 33.32], [-3.86, 1.92, 33.16], [-0.3, 3.29, 32.44], [-0.15, 0.71, 32.27], [-1.06, 4.76, 31.47], [-0.06, 2.08, 31.0]], "largest_force_eV_per_A": 0.067}, "notes_on_the_results": {"warnings": ["The interface has rearranged, moving an atom of O in MoO₂ by 1.3 Å. The work includes that, and another search could end elsewhere."]}, "run_times": ["structure search with the learned potential PET-MAD and D3 (66 atoms): 150 s on 16 vCPUs (AMD EPYC).", "r²SCAN+rVV10 potentials and edges of a bulk crystal in our DFT code (3 atoms): 9 s on 16 vCPUs (AMD EPYC).", "HSE06 band edges of a bulk crystal in our DFT code (3 atoms): 17 s on 16 vCPUs (AMD EPYC).", "r²SCAN+rVV10 relaxation of a slab in our DFT code, 3 runs (30 to 66 atoms): 31 to 182 s each on 16 vCPUs (AMD EPYC).", "r²SCAN+rVV10 single point of a slab in our DFT code, 3 runs (30 to 66 atoms): 35 to 110 s each on 16 vCPUs (AMD EPYC, Intel Xeon)."]}